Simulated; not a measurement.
{"material": "Fm-3m LaN(100) on P6₃/mmc LaSeF(10-10)", "family": "junctions of semiconductors and insulators", "design": {"substrate": "LaSeF", "film": "LaN", "fit": 1}, "method": "One abrupt interface between two stoichiometric slabs in vacuum, at 0 K, with the film strained to the substrate. Indices are on the axes of each space group's standard setting. Each crystal was relaxed beforehand in r²SCAN+rVV10 in VASP. The learned potential PET-MAD ranked its faces and endings, and with D3 chose the arrangement, and but for magnetic metals and some other magnets set the film's thinning and inner displacements and each slab's far face, which DFT holds as they are. r²SCAN+rVV10 in our DFT code (PAW, 480 eV, dipole correction) relaxed up to 6 Å on each side of the interface, and the same atoms of each slab alone, for up to three pairs of endings. The values are those of the pair with the highest work of separation less the cost of its two cuts, which is the potential's less what the bare slabs gain in DFT. Band edges are those of the unstrained bulk crystals in HSE06, plus any spin–orbit shift from r²SCAN in VASP, lined up by the atoms' potentials in each slab's middle, and followed to the interface along any field there.", "check_against_measurements": {"summary": "The valence offsets were compared with published measurements on 103 pairs, whatever face was measured, and the conduction offsets on 40, many of them derived from measured gaps. They were 0.91 and 0.93 eV off (root mean square). Half of the valence offsets were within 0.38 eV, but 19 missed by over 1 eV, and the worst by 3.9 eV. Sorted afterwards, those with a face that is said to be made neutral by a partly filled plane, or with a warning of a field, did no better than predicting no change, and those with a gap of over 6 eV were about 1.2 eV off. The work and the dipole are unchecked. About a fifth of the library was added after this comparison: most of its magnets, ordered alloys and semimetals, every crystal of over 24 atoms, and those with Pr, Nd or a noble gas.", "properties": {"valence offset": {"bar": "missed, with a mean error in a change of 0.92 eV, against a bar of 0.35 and 1.76 for predicting no change", "least_change_taken_as_resolved": "0.95 eV"}, "conduction offset": {"bar": "missed, with a mean error in a change of 0.70 eV, against a bar of 0.35 and 1.42 for predicting no change", "least_change_taken_as_resolved": "0.95 eV"}}}, "known_limit": "Our DFT code often warns that a k-mesh, which is shifted off Γ, lacks the crystal's symmetry. For 107 bulk crystals with that warning, the HSE06 gaps were within 0.1 eV of VASP's. Its effect on the slabs is untested.", "warnings": ["Nothing tests how far the two crystals would react in time, or whether this interface could be grown. Other faces, endings or oxygen contents can give very different values."], "substrate": {"formula": "LaSeF", "space_group": "P6_3/mmc", "lattice_lengths_A": [4.205, 4.205, 8.193], "face": "(10-10)", "cells_in_the_ending": 1, "outer_planes_before_relaxing": "F, La at 1.2 Å, Se₂ at 2.4 Å", "on_the_relaxed_bare_face": "each element's outermost atom lies at a depth of 0.0 Å for F, 1.2 Å for La and 2.4 Å for Se", "hse06_gap_eV": 2.45, "r2scan_rvv10_gap_without_spin_orbit_coupling_eV": 2.08, "spin_orbit_coupling_included": true, "bare_ionisation_energy_eV": 5.4, "bare_electron_affinity_eV": 2.96}, "film": {"formula": "LaN", "space_group": "Fm-3m", "lattice_lengths_A": [5.29, 5.29, 5.29], "face": "(100)", "cells_in_the_ending": 1, "outer_planes_before_relaxing": "LaN, LaN at 2.6 Å", "on_the_relaxed_bare_face": "each element's outermost atom lies at a depth of 0.0 Å for La and 0.2 Å for N", "note": "The lattice lengths are the unstrained crystal's, and the bare levels the strained film's.", "hse06_gap_eV": 0.64, "r2scan_rvv10_gap_without_spin_orbit_coupling_eV": 0.13, "spin_orbit_coupling_included": true, "bare_ionisation_energy_eV": 3.3, "bare_electron_affinity_eV": 2.66}, "fit": "5 cells of LaN(100) on 2 of LaSeF(10-10), with [031] along [0001], in 68.9 Å² and 150 atoms; the film is strained by +0.6% and −2.1% in the plane and +0.8% along its normal", "values": {"valence_offset_eV": 1.65, "conduction_offset_eV": -0.16, "work_of_separation_J_per_m2": 0.49, "shortest_distance_across_A": 2.4, "interface_dipole_eV": -0.45, "alignment": "straddling (type I), with the lower conduction edge in LaN and the higher valence edge in LaN"}, "standard_errors": {}, "definitions": {"valence_offset_eV": "The film's valence edge less the substrate's.", "conduction_offset_eV": "The film's conduction edge less the substrate's.", "work_of_separation_J_per_m2": "The energy to part the interface into two relaxed slabs, with the film still strained.", "shortest_distance_across_A": "The shortest distance between an atom of the substrate and one of the film.", "interface_dipole_eV": "How far joining raises the film's levels against the substrate's, from where a common vacuum level puts them."}, "search": ["the learned potential PET-MAD, with D3's dispersion, relaxed 32 placings, and has a work of separation of 0.64 J/m² for this one", "LaSeF ends, before relaxing and in one cell of its face, in F, La at 1.2 Å, Se₂ at 2.4 Å", "LaN ends, before relaxing and in one cell of its face, in LaN, LaN at 2.6 Å"], "other_endings": [], "bonding": "shortest distance across 2.40 Å (La–F, the film's atom first); contacts within 1.17 times their covalent radii and 0.7 Å of both atoms' shortest: La–F 4.4 per nm² at 2.40–2.78 Å", "structure": {"cell_A": [[0.0, 8.193, 0.0], [-8.411, 0.0, 0.0], [0.0, 0.0, 56.0]], "symbols": "F La Se Se La F La F Se Se La F La F Se Se La F La F Se Se La F La F Se Se La F F La Se Se La F La F Se Se La F La F Se Se La F La F Se Se La F La F Se Se La F La N La N La N La N La N La N La N La N La N La N La N La N La N La N La N La N La N La N La N La N La N La N La N La N La N La N La N La N La N La N La N La N La N La N La N La N La N La N La N La N La N La N La N La N La N", "substrate_atoms": 60, "positions_from_the_learned_potential_A": [[-8.41, 2.05, 6.83], [-2.1, 2.05, 8.04], [-8.41, 8.16, 9.2], [-8.41, 4.13, 9.2], [-2.1, 6.14, 10.39], [-2.1, 2.05, 10.4], [-4.2, 2.05, 11.61], [-4.2, 6.14, 11.63], [-2.11, 8.19, 12.83], [-2.11, 4.1, 12.83], [-0.0, 6.14, 14.04], [-0.0, 2.05, 14.04], [-2.1, 2.05, 15.26], [-2.1, 6.14, 15.26], [-0.0, 0.0, 16.47], [-0.0, 4.1, 16.47], [-2.1, 6.14, 17.69], [-2.1, 2.05, 17.69], [-4.21, 2.05, 18.9], [-4.21, 6.14, 18.9], [-2.1, 0.01, 20.14], [-2.1, 4.08, 20.15], [-8.41, 6.15, 21.3], [-8.41, 2.04, 21.38], [-2.12, 2.04, 22.57], [-2.09, 6.16, 22.52], [-4.26, 0.05, 23.79], [-4.18, 4.02, 23.79], [-2.11, 6.03, 24.84], [-4.23, 6.14, 25.96], [-4.21, 2.05, 6.83], [-6.31, 2.05, 8.04], [-4.2, 8.16, 9.2], [-4.2, 4.13, 9.2], [-6.31, 6.14, 10.39], [-6.31, 2.05, 10.4], [-8.41, 2.05, 11.61], [-8.41, 6.14, 11.63], [-6.31, 8.19, 12.83], [-6.31, 4.1, 12.83], [-4.21, 6.14, 14.04], [-4.21, 2.05, 14.04], [-6.31, 2.05, 15.26], [-6.31, 6.14, 15.26], [-4.21, 0.0, 16.47], [-4.21, 4.1, 16.47], [-6.31, 6.14, 17.69], [-6.31, 2.05, 17.69], [-8.41, 2.05, 18.9], [-8.41, 6.14, 18.9], [-6.32, 0.0, 20.14], [-6.32, 4.08, 20.14], [-4.22, 6.15, 21.31], [-4.21, 2.04, 21.33], [-6.29, 2.06, 22.57], [-6.33, 6.13, 22.53], [-0.03, 0.07, 23.94], [-8.39, 4.05, 23.89], [-6.39, 6.25, 24.87], [-0.06, 6.12, 26.21], [-2.63, 2.76, 49.17], [-0.1, 1.93, 49.07], [-0.1, 1.94, 46.63], [-2.63, 2.76, 46.71], [-2.63, 2.76, 44.02], [-0.11, 1.94, 44.02], [-0.11, 1.94, 41.36], [-2.63, 2.76, 41.36], [-2.63, 2.76, 38.69], [-0.11, 1.94, 38.69], [-0.11, 1.94, 36.03], [-2.63, 2.76, 36.03], [-2.63, 2.76, 33.37], [-0.11, 1.94, 33.37], [-0.11, 1.94, 30.75], [-2.64, 2.76, 30.7], [-2.71, 2.76, 28.15], [-0.01, 1.93, 28.32], [-7.68, 4.39, 49.17], [-5.15, 3.57, 49.07], [-5.15, 3.57, 46.63], [-7.68, 4.4, 46.71], [-7.68, 4.4, 44.02], [-5.15, 3.58, 44.02], [-5.15, 3.58, 41.36], [-7.68, 4.4, 41.36], [-7.68, 4.4, 38.69], [-5.15, 3.58, 38.69], [-5.15, 3.58, 36.03], [-7.68, 4.4, 36.03], [-7.68, 4.4, 33.37], [-5.15, 3.58, 33.37], [-5.18, 3.56, 30.77], [-7.69, 4.41, 30.67], [-7.74, 4.37, 28.15], [-5.15, 3.53, 28.34], [-0.95, 7.67, 49.17], [-6.83, 6.85, 49.07], [-6.83, 6.85, 46.63], [-0.95, 7.68, 46.71], [-0.95, 7.67, 44.02], [-6.84, 6.85, 44.02], [-6.84, 6.85, 41.36], [-0.95, 7.67, 41.36], [-0.95, 7.67, 38.69], [-6.84, 6.85, 38.69], [-6.84, 6.85, 36.03], [-0.95, 7.67, 36.03], [-0.95, 7.67, 33.37], [-6.84, 6.85, 33.37], [-6.85, 6.86, 30.74], [-0.93, 7.68, 30.69], [-0.94, 7.73, 28.18], [-6.63, 6.88, 28.3], [-5.99, 1.12, 49.17], [-3.47, 0.29, 49.07], [-3.47, 0.3, 46.63], [-6.0, 1.12, 46.71], [-5.99, 1.12, 44.02], [-3.47, 0.3, 44.02], [-3.47, 0.3, 41.36], [-5.99, 1.12, 41.36], [-5.99, 1.12, 38.69], [-3.47, 0.3, 38.69], [-3.47, 0.3, 36.03], [-5.99, 1.12, 36.03], [-5.99, 1.12, 33.37], [-3.47, 0.3, 33.37], [-3.47, 0.32, 30.76], [-6.0, 1.13, 30.69], [-6.02, 1.13, 28.14], [-3.28, 0.31, 28.34], [-4.31, 6.03, 49.17], [-1.78, 5.21, 49.07], [-1.79, 5.21, 46.63], [-4.31, 6.04, 46.71], [-4.31, 6.04, 44.02], [-1.79, 5.22, 44.02], [-1.79, 5.22, 41.36], [-4.31, 6.04, 41.36], [-4.31, 6.04, 38.69], [-1.79, 5.22, 38.69], [-1.79, 5.22, 36.03], [-4.31, 6.04, 36.03], [-4.31, 6.04, 33.37], [-1.79, 5.22, 33.37], [-1.78, 5.21, 30.75], [-4.3, 6.04, 30.83], [-4.3, 6.02, 28.33], [-1.83, 5.13, 28.31]], "relaxed_positions_A": [[-8.41, 2.05, 6.83], [-2.1, 2.05, 8.04], [-8.41, 8.16, 9.2], [-8.41, 4.13, 9.2], [-2.1, 6.14, 10.39], [-2.1, 2.05, 10.4], [-4.2, 2.05, 11.61], [-4.2, 6.14, 11.63], [-2.11, 8.19, 12.83], [-2.11, 4.1, 12.83], [0.0, 6.14, 14.04], [0.0, 2.05, 14.04], [-2.1, 2.05, 15.26], [-2.1, 6.14, 15.26], [0.0, 0.0, 16.47], [0.0, 4.1, 16.47], [-2.1, 6.14, 17.69], [-2.1, 2.05, 17.69], [-4.21, 2.05, 18.9], [-4.21, 6.14, 18.9], [-2.1, -0.0, 20.12], [-2.1, 4.09, 20.12], [-8.41, 6.14, 21.34], [-8.41, 2.05, 21.33], [-2.12, 2.04, 22.54], [-2.1, 6.14, 22.53], [-4.24, 0.07, 23.77], [-4.2, 4.01, 23.75], [-2.11, 6.02, 24.89], [-4.24, 6.12, 25.9], [-4.21, 2.05, 6.83], [-6.31, 2.05, 8.04], [-4.2, 8.16, 9.2], [-4.2, 4.13, 9.2], [-6.31, 6.14, 10.39], [-6.31, 2.05, 10.4], [-8.41, 2.05, 11.61], [-8.41, 6.14, 11.63], [-6.31, 8.19, 12.83], [-6.31, 4.1, 12.83], [-4.21, 6.14, 14.04], [-4.21, 2.05, 14.04], [-6.31, 2.05, 15.26], [-6.31, 6.14, 15.26], [-4.21, 0.0, 16.47], [-4.21, 4.1, 16.47], [-6.31, 6.14, 17.69], [-6.31, 2.05, 17.69], [-8.41, 2.05, 18.9], [-8.41, 6.14, 18.9], [-6.32, -0.0, 20.12], [-6.32, 4.09, 20.13], [-4.22, 6.14, 21.35], [-4.21, 2.04, 21.29], [-6.3, 2.05, 22.54], [-6.34, 6.14, 22.56], [-0.04, 0.07, 23.84], [-8.4, 4.03, 23.86], [-6.39, 6.26, 24.94], [-0.08, 6.15, 26.12], [-2.6, 2.77, 49.25], [-0.08, 1.94, 49.15], [-0.08, 1.95, 46.71], [-2.61, 2.77, 46.79], [-2.61, 2.77, 44.11], [-0.08, 1.95, 44.11], [-0.08, 1.95, 41.44], [-2.61, 2.77, 41.44], [-2.61, 2.77, 38.78], [-0.08, 1.95, 38.78], [-0.08, 1.95, 36.11], [-2.61, 2.77, 36.11], [-2.61, 2.77, 33.45], [-0.08, 1.95, 33.45], [-0.1, 1.96, 30.74], [-2.62, 2.78, 30.66], [-2.7, 2.77, 28.12], [0.04, 1.93, 28.34], [-7.65, 4.4, 49.25], [-5.12, 3.58, 49.15], [-5.13, 3.58, 46.71], [-7.65, 4.41, 46.79], [-7.65, 4.41, 44.11], [-5.13, 3.59, 44.11], [-5.13, 3.59, 41.44], [-7.65, 4.41, 41.44], [-7.65, 4.41, 38.78], [-5.13, 3.59, 38.78], [-5.13, 3.59, 36.11], [-7.65, 4.41, 36.11], [-7.65, 4.41, 33.45], [-5.13, 3.59, 33.45], [-5.15, 3.57, 30.77], [-7.69, 4.43, 30.6], [-7.73, 4.38, 28.13], [-5.09, 3.53, 28.36], [-0.92, 7.68, 49.25], [-6.81, 6.86, 49.15], [-6.81, 6.86, 46.71], [-0.92, 7.69, 46.79], [-0.92, 7.68, 44.11], [-6.81, 6.86, 44.11], [-6.81, 6.86, 41.44], [-0.92, 7.68, 41.44], [-0.92, 7.68, 38.78], [-6.81, 6.86, 38.78], [-6.81, 6.86, 36.11], [-0.92, 7.68, 36.11], [-0.92, 7.68, 33.45], [-6.81, 6.86, 33.45], [-6.82, 6.87, 30.73], [-0.88, 7.68, 30.64], [-0.92, 7.76, 28.15], [-6.61, 6.85, 28.2], [-5.97, 1.13, 49.25], [-3.44, 0.3, 49.15], [-3.44, 0.31, 46.71], [-5.97, 1.13, 46.79], [-5.97, 1.13, 44.11], [-3.45, 0.31, 44.11], [-3.45, 0.31, 41.44], [-5.97, 1.13, 41.44], [-5.97, 1.13, 38.78], [-3.45, 0.31, 38.78], [-3.45, 0.31, 36.11], [-5.97, 1.13, 36.11], [-5.97, 1.13, 33.45], [-3.45, 0.31, 33.45], [-3.45, 0.33, 30.76], [-5.98, 1.12, 30.64], [-6.01, 1.17, 28.13], [-3.24, 0.28, 28.36], [-4.29, 6.04, 49.25], [-1.76, 5.22, 49.15], [-1.76, 5.22, 46.71], [-4.29, 6.05, 46.79], [-4.29, 6.04, 44.11], [-1.76, 5.23, 44.11], [-1.76, 5.23, 41.44], [-4.29, 6.04, 41.44], [-4.29, 6.04, 38.78], [-1.76, 5.23, 38.78], [-1.76, 5.23, 36.11], [-4.29, 6.04, 36.11], [-4.29, 6.04, 33.45], [-1.76, 5.23, 33.45], [-1.77, 5.22, 30.74], [-4.29, 6.05, 30.82], [-4.28, 6.05, 28.3], [-1.81, 5.15, 28.25]], "largest_force_eV_per_A": 0.026}, "run_times": ["structure search with the learned potential PET-MAD and D3 (150 atoms): 190 s on 16 vCPUs (Intel Xeon).", "r²SCAN+rVV10 potentials and edges of a bulk crystal in our DFT code, 2 runs (2 to 6 atoms): 3 to 6 s each on 16 vCPUs (AMD EPYC).", "HSE06 band edges of a bulk crystal in our DFT code, 2 runs (2 to 6 atoms): 4 to 10 s each on 16 vCPUs (AMD EPYC).", "r²SCAN+rVV10 relaxation of a slab in our DFT code, 3 runs (60 to 150 atoms): 49 to 1,084 s each on 16 vCPUs (AMD EPYC, Intel Xeon).", "r²SCAN+rVV10 single point of a slab in our DFT code, 3 runs (60 to 150 atoms): 67 to 902 s each on 16 vCPUs (Intel Xeon)."]}